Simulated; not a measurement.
{"series": "Adsorption of SiMe3(OMe) on H-ended (100) faces", "what_changes": "the semiconductor", "about": "These values are gathered from the members' own records, and the series may have further members that aren't given here. A pair of members is compared in the methods that have both. The methods disagree on it if two put it in opposite orders, each by more than any stated margin, and it's otherwise too close to tell if one is within that margin. Signs are counted likewise. A percentage is null where the mean size is within the margin. Agreement between methods doesn't show that they're right.", "quantities": [{"quantity": "adsorption energy, in eV", "methods_and_checks": ["Plane-wave PAW DFT, with one adsorbate in a periodic slab's cell. A learned potential proposed the poses, r²SCAN+rVV10 relaxed the best, and the other functionals took its lowest structure, which they relaxed again on metals and left as it was elsewhere, so another form may be lower in them. Each value is for the lowest structure found in which the adsorbate stays whole, counted from the clean slab and the free adsorbate, and is negative for binding. A member that reacted in every start, or in effect in its lowest structure, is missing. Reactions weren't searched for and no barrier was calculated, so a member with no remark on a lower product may be only metastable too. Members can also differ in their cell, as each one's coverage shows, and unlike surfaces in their slab's thickness and in how fully they're ended."], "members": [{"member": "diamond(100)-(2×1), with one H on each dimer atom", "note": "1.0 per nm²; no bond to the surface; its class is unchecked against measurements", "r²SCAN+rVV10": -0.43, "rev-vdW-DF2": -0.37, "RPBE-D3": -0.42, "HSE06-D3": -0.45, "ωB97M-V": -0.52}, {"member": "Si(100)-(2×1), with one H on each dimer atom", "note": "0.8 per nm²; no bond to the surface; its class is unchecked against measurements", "r²SCAN+rVV10": -0.34, "rev-vdW-DF2": -0.35, "RPBE-D3": -0.35, "HSE06-D3": -0.45, "ωB97M-V": -0.43}, {"member": "Si₀.₅Ge₀.₅(100)-(2×1), with one H on each dimer atom", "note": "0.8 per nm²; no bond to the surface; its class is unchecked against measurements", "r²SCAN+rVV10": -0.38, "rev-vdW-DF2": -0.36, "RPBE-D3": -0.36, "HSE06-D3": -0.49, "ωB97M-V": -0.48}], "agreement": {"margin": 0.05, "all methods": {"on_each_member's_sign": {"agree": 3, "disagree": 0}, "on_each_pair's_order": {"agree": 0, "disagree": 0, "too_close_to_tell": 3}}, "rev-vdW-DF2 against r²SCAN+rVV10": {"on_each_member's_sign": {"agree": 3, "disagree": 0}, "on_each_pair's_order": {"agree": 0, "disagree": 0, "too_close_to_tell": 3}, "mean_difference": 0.0233, "mean_absolute_difference_as_percent_of_the_mean_size": 7.8, "mean_absolute_difference_in_changes_between_members_as_percent_of_their_mean_size": 77.8}, "RPBE-D3 against r²SCAN+rVV10": {"on_each_member's_sign": {"agree": 3, "disagree": 0}, "on_each_pair's_order": {"agree": 1, "disagree": 0, "too_close_to_tell": 2}, "mean_difference": 0.00667, "mean_absolute_difference_as_percent_of_the_mean_size": 3.5, "mean_absolute_difference_in_changes_between_members_as_percent_of_their_mean_size": 33.3}, "HSE06-D3 against r²SCAN+rVV10": {"on_each_member's_sign": {"agree": 3, "disagree": 0}, "on_each_pair's_order": {"agree": 0, "disagree": 0, "too_close_to_tell": 3}, "mean_difference": -0.08, "mean_absolute_difference_as_percent_of_the_mean_size": 20.9, "mean_absolute_difference_in_changes_between_members_as_percent_of_their_mean_size": 100.0}, "ωB97M-V against r²SCAN+rVV10": {"on_each_member's_sign": {"agree": 3, "disagree": 0}, "on_each_pair's_order": {"agree": 1, "disagree": 0, "too_close_to_tell": 2}, "mean_difference": -0.0933, "mean_absolute_difference_as_percent_of_the_mean_size": 24.3, "mean_absolute_difference_in_changes_between_members_as_percent_of_their_mean_size": 11.1}}}]}